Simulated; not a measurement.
{"title": "Diffusion of Ir through V₂N, as an interstitial", "series": ["Guests in V₂N, between the sites", "Ir in conducting nitrides, between the sites"], "method": "Plane-wave PAW DFT in our DFT code, in a neutral periodic cell of the ideal crystal, of fixed size, at 0 K, with no zero-point energy or spin–orbit coupling. The learned potential PET-MAD-S 1.6 proposed starting structures, and gives none of the values. r²SCAN relaxed them with quicker settings: a 2×2×2 k-mesh, a smearing of 0.2 eV, coarser grids, larger cores for a host's late metals, and plane waves that fade out around 390 eV. r²SCAN's energies are single points at those structures, on a 6×6×6 mesh (interpolated from a coarser one) with that cutoff at 570 eV and a search for lower electronic and magnetic states, and are extrapolated from a smearing of 0.1 eV to none. PBEsol, RPBE and optB86b-vdW gave single points on the coarse mesh, with spin only where r²SCAN has moments and with those structures stretched to each one's own lattice, and take r²SCAN's correction for the mesh.", "search": "The potential found 34 forms and tried 135 paths between them. r²SCAN then made 29 relaxations, screened the saddles that could matter by single points, and made 20 climbing-image elastic bands, from bent starts. No saddle's vibrations were calculated. The search lets the guest push out a host atom that stays near, but adds no other defect to the ideal crystal. This is diffusion through the perfect lattice, while in a real film grain boundaries are often much faster.", "definitions": "The migration barrier is the highest saddle of the lowest path found on which the guest can travel without end, over the defect's lowest form. The highest saddle over the guest's own element is the solution energy plus the barrier. The guest comes from face-centred cubic Ir. A relaxation volume is by how much the defect would swell the crystal at a fixed shape (which the bulk modulus also assumes), and directions are on the conventional cell's three axes.", "known_errors": "Interstitials' barriers in compounds haven't been checked against measurements. In tests, a final mesh 1.6 times as dense moved 9 barriers by 0.01 eV on average (0.4% of their size, and 0.03 eV at most), and 21 vacancies' formation energies by 0.03 eV on average (1.4% of their size, and 0.13 eV at most). Cells of twice the size moved 14 barriers by 0.09 eV on average (3.0% of their size, and 0.39 eV at most), and 12 vacancies' formation energies by 0.07 eV on average (2.3% of their size, and 0.29 eV at most). VASP in our DFT code's place moved 7 barriers by 0.01 eV on average (0.3% of their size, and 0.02 eV at most), and 4 vacancies' formation energies by 0.01 eV on average (0.3% of their size, and 0.02 eV at most). The search can miss a lower path or form. Of 53 routes that a test searched again, twice as hard and with other potentials, 4 ended with a saddle or a resting form over 0.1 eV lower, and 2 with one that much higher, by up to 23% of the barrier. ", "host": {"name": "V₂N", "structure": "ε-Fe₂N type, a hexagonal metal with half its octahedral holes filled", "space_group": "P-31m (162)", "r²SCAN lattice constants, Å": [4.876, 4.876, 4.515], "r²SCAN bulk modulus, GPa": 287, "supercell": "108 sites, at least 10.75 Å from their images", "formation energy, eV per atom": {"r²SCAN": -1.1, "PBEsol": -1.12, "RPBE": -0.85, "optB86b-vdW": -1.09}, "r²SCAN mean Bader charges, e": {"V": 0.89, "N": -1.79}, "r²SCAN chemical potentials, in eV from the pure elements'": {"V-rich": {"V": 0.0, "N": -3.29}, "N-rich": {"V": -1.64, "N": 0.0}}}, "values": {"migration barrier, eV": {"r²SCAN": 2.72, "PBEsol": 2.6, "RPBE": 2.67, "optB86b-vdW": 2.53}, "solution energy, eV": {"r²SCAN": 4.61, "PBEsol": 4.78, "RPBE": 4.36, "optB86b-vdW": 4.5}, "highest saddle over the guest's own element, eV": {"r²SCAN": 7.34, "PBEsol": 7.37, "RPBE": 7.03, "optB86b-vdW": 7.03}, "directions": "That barrier is for travel within the (0 0 1) plane or any equivalent.", "migration barrier in all three dimensions (an upper bound), eV": {"r²SCAN": 3.33, "PBEsol": 3.51, "RPBE": 3.18, "optB86b-vdW": 3.39}, "agreement": "r²SCAN, PBEsol, RPBE and optB86b-vdW put the migration barrier from 2.53 to 2.72 eV, a spread of 7% of r²SCAN's value."}, "rates": {"about": "Each is log₁₀ of a rate in s⁻¹, as ν exp(−E/kT) with that functional's energy. ν is 2.4 THz, the frequency in a sine-shaped well of the limiting hop's r²SCAN height, length and mass. That leaves out the entropy and the number of equivalent hops, which can add two or more decades, and an error of 0.1 eV is 0.75 decades at 400 °C.", "one interstitial's passages over the highest saddle": {"100 °C": {"r²SCAN": -24.4, "PBEsol": -22.7, "RPBE": -23.7, "optB86b-vdW": -21.8}, "400 °C": {"r²SCAN": -8.0, "PBEsol": -7.1, "RPBE": -7.6, "optB86b-vdW": -6.6}, "800 °C": {"r²SCAN": -0.4, "PBEsol": 0.2, "RPBE": -0.1, "optB86b-vdW": 0.5}}}, "the lowest form, in r²SCAN": {"form": "The guest lies off the sites, 1.17 Å from the nearest. Empty or shared site: N (1.2 Å from the guest). An atom of N (3.3 Å from the guest) lies off the sites, 1.96 Å from an atom of V.", "guest's nearest atoms' distances, Å": {"V": [2.2, 2.2, 2.2, 2.71, 2.71, 2.72, 2.75, 2.75, 2.76]}, "guest's Bader charge, e": -1.86, "guest's Bader volume, Å³": 20.3, "guest's moment, μB": 0.0, "relaxation volume, Å³": 20.0, "atoms around the guest (x y z from it, Å)": "V -2.20 -0.02 -0.06; V 1.14 -1.87 -0.07; V 1.09 1.91 -0.05; V -0.82 -1.39 2.18; V -0.79 1.41 2.18; V 1.62 -0.01 2.18; V -0.82 -1.41 -2.21; V -0.81 1.43 -2.21; V 1.65 -0.01 -2.21; N -2.53 -1.48 1.13; N -0.01 2.93 1.13; N 2.56 -1.45 1.13; N -0.01 -2.92 -1.21; N -2.52 1.48 -1.21; N 2.55 1.45 -1.21; V -1.60 -2.85 0.00; N 0.01 0.00 -3.27; V -1.66 2.83 0.00; V 3.29 0.04 0.00; N 0.01 0.00 3.34"}, "the highest saddle, in r²SCAN": {"on a hop in which": "the guest moves 1.53 Å and an atom of V moves 1.33 Å", "guest's nearest atoms' distances, Å": {"V": [2.13, 2.22, 2.4, 2.51, 2.53, 2.65], "N": [2.43, 2.6, 2.6, 2.62]}, "guest's Bader charge, e": -1.1, "guest's Bader volume, Å³": 17.3, "guest's moment, μB": 0.0, "relaxation volume, Å³": 17.1, "atoms around the guest (x y z from it, Å)": "V -1.59 -0.18 1.41; V 1.22 -0.19 -1.85; V 1.84 1.30 0.83; N 0.05 1.29 2.06; V 1.77 -1.58 0.81; V -1.62 1.21 -1.52; N -2.57 -0.15 -0.36; N 0.05 -1.59 2.05; N 2.60 -0.16 -0.35; V -1.60 -1.51 -1.48; V -0.76 2.55 0.82; N 0.05 1.25 -2.68; V -0.76 -2.85 0.80; V 0.85 2.58 -1.45; N 0.05 -1.58 -2.66; V 0.82 -0.15 3.12; V 0.86 -2.92 -1.45"}, "path": {"about": "Energies here are r²SCAN's with the quicker settings, over form A, which is the lowest with the final ones. These hops can be repeated without end, and each round advances the guest by 2.44 Å along [1 0 0] on average.", "forms": {"A": {"energy, eV": 0.0, "form": "The guest lies off the sites, 1.17 Å from the nearest. Empty or shared site: N (1.2 Å from the guest). An atom of N (3.3 Å from the guest) lies off the sites, 1.96 Å from an atom of V."}, "B": {"energy, eV": 2.02, "form": "The guest lies off the sites, 1.09 Å from the nearest. Empty or shared site: V (1.1 Å from the guest). An atom of V (2.2 Å from the guest) lies off the sites, 1.95 Å from an atom of N."}}, "hops": [{"from": "B", "to": "B", "in which": "the guest moves 1.53 Å and an atom of V moves 1.33 Å", "top, eV": 2.67}, {"from": "B", "to": "B", "in which": "the guest moves 1.19 Å", "top, eV": 2.25}, {"from": "B", "to": "B", "in which": "the guest moves 1.19 Å", "top, eV": 2.43}]}, "run_times": ["r²SCAN relaxation of the perfect supercell, in our DFT code (108 atoms): 55 s on 16 vCPUs (AMD EPYC).", "r²SCAN single points at the full cutoff, on the fine mesh with a search for lower electronic states, and on the coarse mesh, in our DFT code, 5 runs (108 to 109 atoms): 38 to 44 s each on one H100.", "single points in PBEsol, RPBE, optB86b-vdW, in our DFT code, 2 runs (108 to 109 atoms): 10 to 25 s each on one H100.", "relaxations of a reference crystal or molecule in each functional, in our DFT code, 8 runs (1 to 9 atoms): 5 to 78 s each on 8 vCPUs (AMD EPYC, AMD EPYC 9755).", "a search for forms and paths with the learned potential PET-MAD-S 1.6, which only proposes structures (109 atoms): 2,452 s on 8 vCPUs (AMD EPYC).", "a stretch of the search for the lowest path, which is many r²SCAN relaxations and elastic bands, in our DFT code (109 atoms): 532 s on one H100."]}